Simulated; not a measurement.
{"material": "I4₁/amd YSi₂(001) on F-43m NbRuSb(100)", "family": "metals on semiconductors and insulators", "design": {"substrate": "NbRuSb", "film": "YSi2", "fit": 1}, "method": "One abrupt interface between two stoichiometric slabs in vacuum, at 0 K, with the film strained to the substrate. Indices are on the axes of each space group's standard setting. Each crystal was relaxed beforehand in r²SCAN+rVV10 in VASP. The learned potential PET-MAD ranked its faces and endings, and with D3 chose the arrangement, and but for magnetic metals and some other magnets set the film's thinning and inner displacements and each slab's far face, which DFT holds as they are. r²SCAN+rVV10 in our DFT code (PAW, 480 eV, dipole correction) relaxed up to 6 Å on each side of the interface, and the same atoms of each slab alone, for up to three pairs of endings. The values are those of the pair with the highest work of separation less the cost of its two cuts, which is the potential's less what the bare slabs gain in DFT. Band edges are those of the unstrained bulk crystals in HSE06, plus any spin–orbit shift from r²SCAN in VASP, lined up by the atoms' potentials in each slab's middle, and followed to the interface along any field there.", "check_against_measurements": {"summary": "The barriers were compared with published measurements on 249 pairs, whatever face was measured and with a pair's two barriers related by its measured gap, and were 0.45 eV off for electrons and 0.53 for holes (root mean square), with the largest misses on wide gaps. Their differences between two substrates under one metal beat predicting none, though for electrons only narrowly without the gaps of over 5 eV, but those between two metals on one substrate didn't: they were 0.44 eV off against 0.38, though 70% of those measured at 0.2 eV or more had the right sign. The works were compared with those of 62 pairs, mostly from liquid drops on ceramics or glass and then raised by 28% (the median by which the solid metals' calculated surface energies exceed their liquids' measured surface tensions), and were 0.76 J/m² too high on average, most of all on nitrides, SiC and diamond, and their differences were worse than predicting none (1.04 against 0.54 J/m²). The dipole is unchecked. Where two metals' barriers were calculated to differ by 0.65 eV or more, the measured difference was typically a third of that, so a ranking of metals is the calculation's, and may not hold in real contacts. The 25 electron barriers that were calculated at 0.6 eV or less, with 1.5 eV or more for holes, were 0.5 eV too low on average. About a fifth of the library was added after this comparison: most of its magnets, ordered alloys and semimetals, every crystal of over 24 atoms, and those with Pr, Nd or a noble gas. Eleven electron barriers with those metals, seven of them Cr's, were then 0.77 eV off, or 0.43 without Cr on BN, which was 2.2 eV too low. Three more were stopped unfinished.", "properties": {"electron barrier": {"bar": "missed, with an error in a change of substrate of 0.63 eV, against a bar of 0.40 and 1.31 for predicting no change", "least_change_taken_as_resolved": "0.65 eV"}, "hole barrier": {"bar": "missed, with an error in a change of substrate of 0.80 eV, against a bar of 0.40 and 1.71 for predicting no change", "least_change_taken_as_resolved": "0.8 eV"}}, "failed": {"a barrier's change between two metals on one substrate": "an error of 0.44 eV, against a bar of 0.40 and 0.38 for predicting no change", "work of separation": "an error in a change of 1.04 J/m², against a bar of 0.45 and 0.54 for predicting no change"}}, "known_limit": "Against measurements of liquid metals on crystals with a gap, this method's works of separation did worse than predicting no change. They are those of ideal, clean faces, and can be many times the measured ones, above all on diamond, SiC and nitrides. Our DFT code often warns that a k-mesh, which is shifted off Γ, lacks the crystal's symmetry. For 107 bulk crystals with that warning, the HSE06 gaps were within 0.1 eV of VASP's. Its effect on the slabs is untested.", "warnings": ["Nothing tests how far the two crystals would react in time, or whether this interface could be grown. Other faces, endings or oxygen contents can give very different values."], "caution": "Some of these results are doubtful; see the notes after them.", "substrate": {"formula": "NbRuSb", "space_group": "F-43m", "lattice_lengths_A": [6.15, 6.15, 6.15], "face": "(100)", "cells_in_the_ending": 2, "outer_planes_before_relaxing": "Ru, Nb₂Sb₂ at 1.5 Å", "on_the_relaxed_bare_face": "each element's outermost atom lies at a depth of 0.0 Å for Ru, 1.1 Å for Sb and 1.3 Å for Nb", "hse06_gap_eV": 0.99, "r2scan_rvv10_gap_without_spin_orbit_coupling_eV": 0.56, "spin_orbit_coupling_included": true, "bare_ionisation_energy_eV": 4.55, "bare_electron_affinity_eV": 3.56}, "film": {"formula": "YSi2", "space_group": "I4_1/amd", "lattice_lengths_A": [3.953, 3.953, 14.593], "face": "(001)", "cells_in_the_ending": 1, "outer_planes_before_relaxing": "Si, Y at 1.2 Å, Si at 2.4 Å", "on_the_relaxed_bare_face": "each element's outermost atom lies at a depth of 0.0 Å for Si and 1.1 Å for Y", "note": "The lattice lengths are the unstrained crystal's, and the bare levels the strained film's.", "bare_work_function_eV": 4.53}, "fit": "5 cells of YSi₂(001) on 4 of NbRuSb(100), with [120] along [01-1], in 75.6 Å² and 156 atoms; the film is strained by −1.6% and −1.6% in the plane and +2.3% along its normal", "values": {"electron_barrier_eV": 0.19, "hole_barrier_eV": 0.8, "work_of_separation_J_per_m2": 2.68, "shortest_distance_across_A": 2.35, "interface_dipole_eV": 0.78}, "standard_errors": {"electron_barrier_eV": 0.2, "hole_barrier_eV": 0.2, "interface_dipole_eV": 0.2}, "definitions": {"electron_barrier_eV": "The substrate's conduction edge less the Fermi level.", "hole_barrier_eV": "The Fermi level less the substrate's valence edge.", "work_of_separation_J_per_m2": "The energy to part the interface into two relaxed slabs, with the film still strained.", "shortest_distance_across_A": "The shortest distance between an atom of the substrate and one of the film.", "interface_dipole_eV": "How far joining raises the film's levels against the substrate's, from where a common vacuum level puts them.", "standard_errors": "Rough allowances for tied endings, a field in a slab, charge in r²SCAN's bands or a semimetal's gap on the k-mesh. They aren't statistical, and leave out the method's own error."}, "search": ["the learned potential PET-MAD, with D3's dispersion, relaxed 32 placings, and has a work of separation of 2.52 J/m² for this one", "NbRuSb(100) is made neutral by a partly filled outer plane, and ends, before relaxing and in 2 cells of its face, in Ru, Nb₂Sb₂ at 1.5 Å", "YSi₂ ends, before relaxing and in one cell of its face, in Si, Y at 1.2 Å, Si at 2.4 Å"], "other_endings": [], "bonding": "shortest distance across 2.35 Å (Si–Ru, the film's atom first); contacts within 1.17 times their covalent radii and 0.7 Å of both atoms' shortest: Si–Ru 5.3 per nm² at 2.35–2.39 Å, Si–Nb 5.3 per nm² at 2.68–2.71 Å, Si–Sb 5.3 per nm² at 2.72–2.88 Å, Y–Ru 2.6 per nm² at 3.08–3.09 Å", "structure": {"cell_A": [[0.0, 8.697, 0.0], [-8.697, 0.0, 0.0], [0.0, 0.0, 51.84]], "symbols": "Ru Nb Sb Nb Sb Ru Ru Nb Sb Nb Sb Ru Ru Nb Sb Nb Sb Ru Ru Nb Sb Nb Sb Ru Ru Nb Sb Nb Sb Ru Ru Nb Sb Nb Sb Ru Ru Nb Sb Nb Sb Ru Ru Nb Sb Nb Sb Ru Ru Nb Sb Nb Sb Ru Ru Nb Sb Nb Sb Ru Ru Nb Sb Nb Sb Ru Ru Nb Sb Nb Sb Ru Ru Nb Sb Nb Sb Ru Ru Nb Sb Nb Sb Ru Ru Nb Sb Nb Sb Ru Ru Nb Sb Nb Sb Ru Si Y Si Si Y Si Si Y Si Si Y Si Si Y Si Si Y Si Si Y Si Si Y Si Si Y Si Si Y Si Si Y Si Si Y Si Si Y Si Si Y Si Si Y Si Si Y Si Si Y Si Si Y Si Si Y Si Si Y Si", "substrate_atoms": 96, "positions_from_the_learned_potential_A": [[-6.52, 4.36, 6.71], [-6.52, 2.33, 8.02], [-0.25, 4.35, 7.73], [-2.17, 2.02, 8.02], [-4.1, 4.35, 7.73], [-8.69, 2.18, 9.44], [-8.7, 6.53, 9.44], [-4.33, 4.35, 10.94], [-2.17, 2.17, 11.0], [-0.01, 4.35, 10.95], [-6.52, 2.18, 11.0], [-6.52, 4.35, 12.5], [-2.17, 4.35, 12.5], [-6.52, 2.17, 14.03], [0.0, 4.35, 14.03], [-6.52, 6.52, 14.03], [0.0, 0.0, 14.03], [-0.0, 2.17, 15.57], [-0.0, 6.52, 15.57], [-4.35, 4.35, 17.11], [-6.52, 6.52, 17.11], [0.0, 4.35, 17.11], [-6.52, 2.17, 17.11], [-6.52, 4.35, 18.65], [-2.17, 4.35, 18.65], [-2.17, 6.52, 20.18], [0.0, 4.35, 20.18], [-2.17, 2.17, 20.18], [0.0, 0.0, 20.18], [0.0, 2.17, 21.72], [0.0, 6.52, 21.72], [-4.35, 4.35, 23.26], [-6.52, 6.52, 23.26], [0.0, 4.35, 23.26], [-6.52, 2.17, 23.26], [-6.52, 4.35, 24.8], [-2.17, 4.35, 24.8], [-2.18, 6.53, 26.31], [-8.7, 4.35, 26.33], [-2.17, 2.17, 26.31], [-8.69, 8.69, 26.32], [-8.68, 2.16, 27.86], [-0.02, 6.53, 27.87], [-8.66, 0.0, 29.38], [-2.15, 2.15, 29.36], [-8.65, 4.35, 29.42], [-6.5, 2.29, 29.39], [-2.18, 4.35, 30.72], [-2.17, 0.01, 6.71], [-2.17, 6.68, 8.02], [-4.59, 0.01, 7.73], [-6.52, 6.37, 8.02], [-8.45, 0.01, 7.73], [-4.35, 6.53, 9.44], [-4.35, 2.18, 9.44], [-8.68, 0.0, 10.94], [-6.52, 6.52, 11.0], [-4.36, 0.0, 10.95], [-2.17, 6.53, 11.0], [-2.17, 0.0, 12.5], [-6.52, 0.0, 12.5], [-2.17, 6.52, 14.03], [-4.35, 0.0, 14.03], [-2.17, 2.17, 14.03], [-4.35, 4.35, 14.03], [-4.35, 6.52, 15.57], [-4.35, 2.17, 15.57], [0.0, 0.0, 17.11], [-2.17, 2.17, 17.11], [-4.35, 0.0, 17.11], [-2.17, 6.52, 17.11], [-2.17, 0.0, 18.65], [-6.52, 0.0, 18.65], [-6.52, 2.17, 20.18], [-4.35, 0.0, 20.18], [-6.52, 6.52, 20.18], [-4.35, 4.35, 20.18], [-4.35, 6.52, 21.72], [-4.35, 2.17, 21.72], [0.0, 0.0, 23.26], [-2.17, 2.17, 23.26], [-4.35, 0.0, 23.26], [-2.17, 6.52, 23.26], [-2.17, 0.0, 24.8], [-6.52, 0.0, 24.8], [-6.52, 2.17, 26.31], [-4.35, 8.7, 26.32], [-6.53, 6.52, 26.31], [-4.35, 4.35, 26.33], [-4.37, 6.53, 27.86], [-4.33, 2.17, 27.87], [-4.41, 4.35, 29.42], [-6.55, 6.4, 29.39], [-4.39, 8.69, 29.39], [-2.2, 6.54, 29.35], [-6.53, 8.7, 30.73], [-6.54, 0.0, 45.13], [-5.66, 2.61, 44.02], [-6.53, 0.01, 42.84], [-4.79, 0.88, 41.55], [-7.4, 1.75, 40.35], [-4.79, 0.88, 39.22], [-5.67, 2.61, 37.91], [-6.54, 0.0, 36.76], [-5.67, 2.64, 35.56], [-7.43, 1.75, 34.35], [-4.79, 0.87, 33.19], [-2.17, 8.69, 31.0], [-3.06, 1.74, 45.13], [-2.18, 4.35, 44.02], [-3.06, 1.75, 42.84], [-1.31, 2.62, 41.55], [-3.92, 3.49, 40.35], [-1.31, 2.62, 39.22], [-2.19, 4.35, 37.91], [-3.06, 1.75, 36.77], [-2.19, 4.35, 35.53], [-3.96, 3.54, 34.27], [-1.34, 2.61, 33.09], [-7.48, 1.73, 32.02], [-4.8, 5.22, 45.13], [-3.92, 7.83, 44.02], [-4.8, 5.23, 42.84], [-3.05, 6.09, 41.55], [-5.66, 6.97, 40.35], [-3.05, 6.1, 39.22], [-3.93, 7.83, 37.91], [-4.79, 5.23, 36.77], [-3.87, 7.85, 35.57], [-5.64, 6.95, 34.35], [-3.03, 6.09, 33.09], [-0.38, 5.33, 31.94], [-1.32, 6.96, 45.13], [-0.44, 0.87, 44.02], [-1.32, 6.97, 42.84], [-8.27, 7.83, 41.55], [-2.18, 0.01, 40.35], [-8.27, 7.84, 39.22], [-0.45, 0.87, 37.91], [-1.31, 6.95, 36.77], [-0.5, 0.85, 35.57], [-2.19, 0.0, 34.16], [-8.28, 7.83, 33.18], [-5.58, 6.97, 32.02], [-8.28, 3.48, 45.13], [-7.4, 6.09, 44.02], [-8.27, 3.49, 42.84], [-6.53, 4.35, 41.55], [-0.44, 5.23, 40.35], [-6.53, 4.36, 39.22], [-7.41, 6.09, 37.91], [-8.28, 3.47, 36.78], [-7.4, 6.06, 35.56], [-0.42, 5.17, 34.27], [-6.53, 4.35, 32.96], [-3.99, 3.37, 31.93]], "relaxed_positions_A": [[-6.52, 4.36, 6.71], [-6.52, 2.33, 8.02], [-0.25, 4.35, 7.73], [-2.17, 2.02, 8.02], [-4.1, 4.35, 7.73], [-8.69, 2.18, 9.44], [-8.7, 6.53, 9.44], [-4.33, 4.35, 10.94], [-2.17, 2.17, 11.0], [-0.01, 4.35, 10.95], [-6.52, 2.18, 11.0], [-6.52, 4.35, 12.5], [-2.17, 4.35, 12.5], [-6.52, 2.17, 14.03], [0.0, 4.35, 14.03], [-6.52, 6.52, 14.03], [0.0, 0.0, 14.03], [0.0, 2.17, 15.57], [0.0, 6.52, 15.57], [-4.35, 4.35, 17.11], [-6.52, 6.52, 17.11], [0.0, 4.35, 17.11], [-6.52, 2.17, 17.11], [-6.52, 4.35, 18.65], [-2.17, 4.35, 18.65], [-2.17, 6.52, 20.18], [0.0, 4.35, 20.18], [-2.17, 2.17, 20.18], [0.0, 0.0, 20.18], [0.0, 2.17, 21.72], [0.0, 6.52, 21.72], [-4.35, 4.35, 23.26], [-6.52, 6.52, 23.26], [0.0, 4.35, 23.26], [-6.52, 2.17, 23.26], [-6.52, 4.35, 24.8], [-2.17, 4.35, 24.8], [-2.18, 6.53, 26.32], [-8.7, 4.34, 26.34], [-2.17, 2.16, 26.32], [-8.7, 8.69, 26.33], [-8.68, 2.15, 27.86], [-0.01, 6.53, 27.87], [-8.66, 0.0, 29.43], [-2.15, 2.16, 29.35], [-8.62, 4.35, 29.47], [-6.51, 2.29, 29.38], [-2.18, 4.35, 30.73], [-2.17, 0.01, 6.71], [-2.17, 6.68, 8.02], [-4.59, 0.01, 7.73], [-6.52, 6.37, 8.02], [-8.45, 0.01, 7.73], [-4.35, 6.53, 9.44], [-4.35, 2.18, 9.44], [-8.68, 0.0, 10.94], [-6.52, 6.52, 11.0], [-4.36, 0.0, 10.95], [-2.17, 6.53, 11.0], [-2.17, 0.0, 12.5], [-6.52, 0.0, 12.5], [-2.17, 6.52, 14.03], [-4.35, 0.0, 14.03], [-2.17, 2.17, 14.03], [-4.35, 4.35, 14.03], [-4.35, 6.52, 15.57], [-4.35, 2.17, 15.57], [0.0, 0.0, 17.11], [-2.17, 2.17, 17.11], [-4.35, 0.0, 17.11], [-2.17, 6.52, 17.11], [-2.17, 0.0, 18.65], [-6.52, 0.0, 18.65], [-6.52, 2.17, 20.18], [-4.35, 0.0, 20.18], [-6.52, 6.52, 20.18], [-4.35, 4.35, 20.18], [-4.35, 6.52, 21.72], [-4.35, 2.17, 21.72], [0.0, 0.0, 23.26], [-2.17, 2.17, 23.26], [-4.35, 0.0, 23.26], [-2.17, 6.52, 23.26], [-2.17, 0.0, 24.8], [-6.52, 0.0, 24.8], [-6.52, 2.18, 26.32], [-4.35, 8.71, 26.33], [-6.53, 6.52, 26.32], [-4.35, 4.35, 26.34], [-4.37, 6.55, 27.86], [-4.34, 2.17, 27.87], [-4.44, 4.35, 29.47], [-6.54, 6.41, 29.38], [-4.39, 8.7, 29.43], [-2.21, 6.53, 29.35], [-6.53, 8.7, 30.76], [-6.53, 0.0, 45.2], [-5.66, 2.61, 44.09], [-6.53, 0.01, 42.9], [-4.79, 0.88, 41.62], [-7.4, 1.75, 40.42], [-4.79, 0.88, 39.28], [-5.66, 2.61, 37.98], [-6.53, 0.0, 36.83], [-5.64, 2.65, 35.57], [-7.41, 1.76, 34.39], [-4.78, 0.88, 33.3], [-2.18, 8.7, 30.99], [-3.05, 1.74, 45.2], [-2.18, 4.35, 44.09], [-3.05, 1.75, 42.9], [-1.31, 2.62, 41.62], [-3.92, 3.49, 40.42], [-1.31, 2.62, 39.28], [-2.18, 4.35, 37.98], [-3.05, 1.76, 36.79], [-2.18, 4.35, 35.53], [-3.93, 3.52, 34.27], [-1.32, 2.63, 33.14], [-7.45, 1.74, 32.05], [-4.79, 5.22, 45.2], [-3.92, 7.83, 44.09], [-4.79, 5.23, 42.9], [-3.05, 6.09, 41.62], [-5.66, 6.96, 40.42], [-3.05, 6.1, 39.28], [-3.92, 7.83, 37.98], [-4.78, 5.22, 36.8], [-3.88, 7.82, 35.62], [-5.65, 6.95, 34.4], [-3.04, 6.07, 33.14], [-0.37, 5.35, 31.92], [-1.31, 6.96, 45.2], [-0.44, 0.87, 44.09], [-1.31, 6.97, 42.9], [-8.27, 7.83, 41.62], [-2.18, 0.01, 40.42], [-8.27, 7.83, 39.28], [-0.44, 0.87, 37.98], [-1.31, 6.94, 36.79], [-0.48, 0.88, 35.62], [-2.18, 0.0, 34.29], [-8.29, 7.83, 33.3], [-5.61, 6.96, 32.05], [-8.27, 3.48, 45.2], [-7.4, 6.09, 44.09], [-8.27, 3.49, 42.9], [-6.53, 4.35, 41.62], [-0.44, 5.23, 40.42], [-6.53, 4.36, 39.28], [-7.4, 6.09, 37.98], [-8.28, 3.49, 36.8], [-7.42, 6.05, 35.57], [-0.44, 5.18, 34.27], [-6.53, 4.35, 33.12], [-3.99, 3.34, 31.92]], "largest_force_eV_per_A": 0.072}, "notes_on_the_results": {"warnings": ["Alone, the slab of NbRuSb has states deep in its gap, as a face that isn't fully reconstructed does. Its bare levels, the dipole and the work may therefore be far from a real surface's, and so may the line-up where the crystals hardly bond.", "The Fermi level has reached r²SCAN's own conduction band, whose carriers hold it back, so the barriers are less sure. The edges are read just behind the relaxed atoms.", "The crystals have begun to react or mix, and the values include that. These atoms have lost at least half of their shortest bonds to their own crystal, and are bonded to the other: 1 Si of YSi₂ (from Si to Nb)."]}, "run_times": ["structure search with the learned potential PET-MAD and D3 (156 atoms): 244 s on 16 vCPUs (AMD EPYC).", "r²SCAN+rVV10 potentials and edges of a bulk crystal in our DFT code (3 atoms): 7 s on 16 vCPUs (Intel Xeon).", "HSE06 band edges of a bulk crystal in our DFT code (3 atoms): 9 s on 16 vCPUs (AMD EPYC).", "r²SCAN+rVV10 relaxation of a slab in our DFT code, 3 runs (60 to 156 atoms): 55 to 551 s each on 16 vCPUs (Intel Xeon).", "r²SCAN+rVV10 single point of a slab in our DFT code (156 atoms): 171 s on 60 vCPUs (AMD EPYC).", "r²SCAN+rVV10 single point of a slab in our DFT code, 2 runs (60 to 96 atoms): 24 to 206 s each on 16 vCPUs (Intel Xeon)."]}